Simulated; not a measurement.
{"series": "Ordered monolayers: R–PO(OH)₂ → RPO₃H* + ½ H₂; bare Cu(110); 3.72 molecules per nm²", "what_changes": "the tail", "about": "These values are gathered from the members' own records, and the series may have further members that aren't given here. A pair of members is compared in the methods that have both. The methods disagree on it if two put it in opposite orders, each by more than any stated margin, and it's otherwise too close to tell if one is within that margin. Signs are counted likewise. A percentage is null where the mean size is within the margin. Agreement between methods doesn't show that they're right.", "quantities": [{"quantity": "the energy of the equation, per molecule, in eV", "methods_and_checks": ["Plane-wave PAW DFT in VASP 6.6.1, at 0 K with no vibrations. rev-vdW-DF2 relaxed the structures, and r²SCAN+rVV10, optB88-vdW and BEEF-vdW are single points on those. This slab is thin: in single points with six more planes, two layers bound about 0.05 eV (2 to 5%) more weakly, and their changes of work function were up to 0.1 eV more negative, which is a third of the smaller. These calculations missed our marks against measured monolayers, as their changes of work function are off by 69 to 87%, mostly too negative, and their energies are unchecked. A second, harder search of 55 random layers found a packing over 0.1 eV lower for 3 of them, by up to 0.3 eV (16%). It moved their changes of work function, which depend strongly on the packing, by about 0.14 eV (12%) on average, and by up to 1.6 eV."], "members": [{"member": "R = butyl", "rev-vdW-DF2": -2.2, "r²SCAN+rVV10": -2.61, "optB88-vdW": -2.44, "BEEF-vdW": -1.67}, {"member": "R = phenyl", "rev-vdW-DF2": -2.28, "r²SCAN+rVV10": -2.7, "optB88-vdW": -2.53, "BEEF-vdW": -1.73}, {"member": "R = octyl", "rev-vdW-DF2": -2.52, "r²SCAN+rVV10": -2.93, "optB88-vdW": -2.89, "BEEF-vdW": -1.9}, {"member": "R = 1H,1H,2H,2H-perfluorodecyl", "rev-vdW-DF2": -2.59, "r²SCAN+rVV10": -3.14, "optB88-vdW": -3.21, "BEEF-vdW": -2.41}, {"member": "R = dodecyl", "rev-vdW-DF2": -2.83, "r²SCAN+rVV10": -3.24, "optB88-vdW": -3.34, "BEEF-vdW": -2.12}, {"member": "R = octadecyl", "rev-vdW-DF2": -3.3, "r²SCAN+rVV10": -3.71, "optB88-vdW": -4.04, "BEEF-vdW": -2.5}], "agreement": {"margin": 0.1, "all methods": {"on_each_member's_sign": {"agree": 6, "disagree": 0}, "on_each_pair's_order": {"agree": 11, "disagree": 1, "too_close_to_tell": 3}}, "r²SCAN+rVV10 against rev-vdW-DF2": {"on_each_member's_sign": {"agree": 6, "disagree": 0}, "on_each_pair's_order": {"agree": 12, "disagree": 0, "too_close_to_tell": 3}, "mean_difference": -0.435, "mean_absolute_difference_as_percent_of_the_mean_size": 16.6, "mean_absolute_difference_in_changes_between_members_as_percent_of_their_mean_size": 10.1}, "optB88-vdW against rev-vdW-DF2": {"on_each_member's_sign": {"agree": 6, "disagree": 0}, "on_each_pair's_order": {"agree": 13, "disagree": 0, "too_close_to_tell": 2}, "mean_difference": -0.455, "mean_absolute_difference_as_percent_of_the_mean_size": 17.4, "mean_absolute_difference_in_changes_between_members_as_percent_of_their_mean_size": 51.9}, "BEEF-vdW against rev-vdW-DF2": {"on_each_member's_sign": {"agree": 6, "disagree": 0}, "on_each_pair's_order": {"agree": 11, "disagree": 1, "too_close_to_tell": 3}, "mean_difference": 0.565, "mean_absolute_difference_as_percent_of_the_mean_size": 21.6, "mean_absolute_difference_in_changes_between_members_as_percent_of_their_mean_size": 51.4}}}, {"quantity": "the change of work function, in eV", "methods_and_checks": ["Plane-wave PAW DFT in VASP 6.6.1, at 0 K with no vibrations. rev-vdW-DF2 relaxed the structures, and r²SCAN+rVV10, optB88-vdW and BEEF-vdW are single points on those. This slab is thin: in single points with six more planes, two layers bound about 0.05 eV (2 to 5%) more weakly, and their changes of work function were up to 0.1 eV more negative, which is a third of the smaller. These calculations missed our marks against measured monolayers, as their changes of work function are off by 69 to 87%, mostly too negative, and their energies are unchecked. A second, harder search of 55 random layers found a packing over 0.1 eV lower for 3 of them, by up to 0.3 eV (16%). It moved their changes of work function, which depend strongly on the packing, by about 0.14 eV (12%) on average, and by up to 1.6 eV."], "members": [{"member": "R = butyl", "rev-vdW-DF2": -0.69, "r²SCAN+rVV10": -0.66, "optB88-vdW": -0.65, "BEEF-vdW": -0.55}, {"member": "R = phenyl", "rev-vdW-DF2": -1.07, "r²SCAN+rVV10": -1.05, "optB88-vdW": -1.02, "BEEF-vdW": -0.91}, {"member": "R = octyl", "rev-vdW-DF2": -0.67, "r²SCAN+rVV10": -0.64, "optB88-vdW": -0.63, "BEEF-vdW": -0.53}, {"member": "R = 1H,1H,2H,2H-perfluorodecyl", "rev-vdW-DF2": 0.95, "r²SCAN+rVV10": 1.01, "optB88-vdW": 0.98, "BEEF-vdW": 1.13}, {"member": "R = dodecyl", "rev-vdW-DF2": -0.69, "r²SCAN+rVV10": -0.65, "optB88-vdW": -0.68, "BEEF-vdW": -0.55}, {"member": "R = octadecyl", "rev-vdW-DF2": -0.68, "r²SCAN+rVV10": -0.65, "optB88-vdW": -0.66, "BEEF-vdW": -0.53}], "agreement": {"margin": 0.3, "all methods": {"on_each_member's_sign": {"agree": 6, "disagree": 0}, "on_each_pair's_order": {"agree": 9, "disagree": 0, "too_close_to_tell": 6}}, "r²SCAN+rVV10 against rev-vdW-DF2": {"on_each_member's_sign": {"agree": 6, "disagree": 0}, "on_each_pair's_order": {"agree": 9, "disagree": 0, "too_close_to_tell": 6}, "mean_difference": 0.035, "mean_absolute_difference_as_percent_of_the_mean_size": 4.4, "mean_absolute_difference_in_changes_between_members_as_percent_of_their_mean_size": 2.3}, "optB88-vdW against rev-vdW-DF2": {"on_each_member's_sign": {"agree": 6, "disagree": 0}, "on_each_pair's_order": {"agree": 9, "disagree": 0, "too_close_to_tell": 6}, "mean_difference": 0.0317, "mean_absolute_difference_as_percent_of_the_mean_size": 4.0, "mean_absolute_difference_in_changes_between_members_as_percent_of_their_mean_size": 2.7}, "BEEF-vdW against rev-vdW-DF2": {"on_each_member's_sign": {"agree": 6, "disagree": 0}, "on_each_pair's_order": {"agree": 9, "disagree": 0, "too_close_to_tell": 6}, "mean_difference": 0.152, "mean_absolute_difference_as_percent_of_the_mean_size": 19.2, "mean_absolute_difference_in_changes_between_members_as_percent_of_their_mean_size": 2.7}}}]}